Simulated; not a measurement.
{"property": "migration barrier, by several methods", "host": "InGaAs2", "host_structure": "ordered zinc-blende", "defect": "interstitial Si", "charge": 2, "unpaired_electrons": 0, "definition": "The highest point of the lowest path that was found on which the guest can travel without end in at least one direction, counted from the defect's lowest form (a form is a relaxed local minimum), at a fixed charge and spin. As for diffusion in equilibrium, the path needn't pass through that form, though a guest that starts there has to get out of it first. The guest may take a host atom's site while that atom stays beside it (within 3.3 Å for the lowest form, unless the path has a lower one, and about 4.7 Å on the way, or 0.3 Å more in the larger cell). It leaves out the energy to form the defect, and any trapping at others. That path is r²SCAN's, for travel within the (0 0 1) plane. A rough first look in r²SCAN tried the charges +4, +2 and 0. This one was taken as the lowest of those over part of the gap. It needn't be the stable one at a given Fermi level.", "in_every_method": "The structures are r²SCAN's, in fixed supercells on the host's r²SCAN lattice, and the other methods' values are at those. A method shares the doubts of those that it builds on. There is no zero-point, thermal or spin–orbit term, and the two functionals have no added dispersion term. The values are for supercells with no spin polarisation, and a state with opposite moments on two parts of the defect can be lower. A charged cell has a uniform background, and no correction, which would nearly cancel in a barrier.", "check_against_measurements": "The measured barriers were of guests and vacancies, mostly in silicon, all under 2.1 eV, and none of a halogen. RPA+ and CCSD(T) came no nearer than r²SCAN. The search can miss a lower form or path, which no later method would mend, and a measured barrier can include trapping or be along a harder direction.", "methods": [{"method": "r²SCAN", "program": "dft", "how": "Plane-wave PAW DFT, on the host's r²SCAN lattice, with the supercell fixed and all atoms free. Forms were relaxed from many starts and joined by climbing-image elastic bands, in r²SCAN at 420 eV, in 64 sites with 2×2×2 k-points. The search then went on from its low forms and hops in 144 sites with one mean-value k-point. In all it took 141 relaxations and 104 bands in r²SCAN. r²SCAN's barrier is from single points on the deciding structures, at 520 eV with 2×2×2 k-points. Those runs were made earlier, and aren't among the times below.", "known_error": "It missed 20 measured barriers in covalent semiconductors by 0.11 eV on average (at worst 0.75 too low).", "barrier_eV": 0.77}, {"method": "HSE06", "program": "dft", "how": "r²SCAN's value, plus the change from r²SCAN to HSE06 in self-consistent single points, in 64 sites at 520 eV with 2×2×2 k-points.", "known_error": "It missed 20 measured barriers in covalent semiconductors by 0.14 eV on average (at worst 0.76 too low).", "barrier_eV": 0.89}, {"method": "RPA+ on r²SCAN's orbitals", "program": "dft", "how": "r²SCAN's value, plus the change from r²SCAN to exact exchange with random-phase correlation and a local short-range correction, evaluated once on r²SCAN's orbitals. That is for the whole cell of 64 sites at 500 eV, without the cores' correlation, at the one k-point (½, ½, 0).", "known_error": "It missed 19 measured barriers in covalent semiconductors by 0.11 eV on average (at worst 0.78 too low). Another k-point moved its change by up to 0.24 eV in a test with a small gap, and by 0.03 or less in four others.", "barrier_eV": 0.71, "each_run_with_its_scf": ["40.4 minutes on 32 vCPUs, with 27 GiB", "37.1 minutes on 32 vCPUs, with 27 GiB"]}, {"method": "RPA+ on HSE06's orbitals", "program": "dft", "how": "HSE06's value, plus the change from HSE06 to exact exchange with random-phase correlation and a local short-range correction, evaluated once on HSE06's orbitals. That is for the whole cell of 64 sites at 500 eV, without the cores' correlation, at the one k-point (½, ½, 0).", "known_error": "It missed 20 measured barriers in covalent semiconductors by 0.11 eV on average (at worst 0.77 too low). Other k-points moved its change by up to 0.05 eV in five hops in Si and Ge.", "doubts": ["Some of these results are doubtful; see the notes after them."], "barrier_eV": 0.73, "each_run_with_its_scf": ["70.8 minutes on 60 vCPUs, with 49 GiB", "54.3 minutes on 60 vCPUs, with 48 GiB"], "notes_on_the_results": {"doubts": ["The program warned of gap_may_close, as given below."]}}, {"method": "CCSD(T) embedded in RPA+", "program": "dft", "how": "The value in RPA+ on HSE06's orbitals, plus the change when coupled cluster with singles, doubles and perturbative triples replaces it for a region around the defect, in the same cell and at the same k-point. It keeps about 8 to 11 virtual natural orbitals for each occupied one, with an MP2 correction for more. The rest of the crystal stays in RPA+.", "known_error": "It missed 20 measured barriers in covalent semiconductors by 0.11 eV on average (at worst 0.73 too low). A larger region or more virtual orbitals moved it by up to 0.03 eV in five simple closed-shell hops.", "why_null": "It wasn't run, since a region of whole shells, with all the nearest neighbours of the atoms that change, would have over about 48 occupied orbitals, the limit that was set for these machines' memory.", "barrier_eV": null}], "warnings_in_those_runs": {"gap_may_close": "In an SCF for embedding: The band gap may be spurious or overestimated because this calculation uses exact exchange with too few k-points."}, "structures": {"about": "r²SCAN's places in the smaller cell, in Å, of the atoms near the change, at the minimum and then at the saddle, where like atoms are paired by nearness. The saddle needn't lie beside the minimum, so the arrows needn't show a single hop, and an atom's periodic image may be nearer to the guest than the place that is shown.", "unit_cell_ang": [[4.153, 0.0, 0.0], [0.0, 4.153, 0.0], [0.0, 0.0, 5.924]], "supercell_ang": [[0.0, 0.0, 11.847], [8.305, 8.305, 5.924], [-8.305, 8.305, -5.924]], "atoms": ["Si 0.00 0.00 0.00 → -1.36 -1.55 0.11", "Ga -2.18 -2.18 0.00 → -3.23 -2.66 -0.41", "As -4.20 -2.08 -1.38 → -4.97 -2.24 -1.84", "As 0.00 -2.07 -1.37 → 0.34 -2.00 -1.37", "As -2.07 0.00 1.36 → -1.85 0.21 1.55", "As -2.08 -4.19 1.38 → -2.12 -4.13 1.30", "Ga -6.25 -2.08 0.00 → -6.54 -2.10 0.06", "As 0.00 2.07 -1.36 → -0.01 2.08 -1.41", "As 2.07 0.00 1.36 → 2.16 0.02 1.39", "In -4.15 -4.15 -2.96 → -4.26 -4.42 -3.18", "In -4.16 0.00 -2.96 → -4.19 0.01 -2.99", "Ga 2.18 -2.18 0.00 → 2.31 -2.07 0.10", "Ga -2.18 2.18 0.00 → -2.03 2.17 -0.03", "Ga 2.18 2.18 0.00 → 2.06 2.03 -0.07", "In 0.00 0.00 3.13 → 0.23 0.07 3.14", "In 0.00 0.00 -3.13 → 0.03 0.06 -3.03"]}, "run_times": ["r²SCAN single point, in the DFT code, 2 runs (65 atoms): 43 to 44 s each on 16 vCPUs (AMD EPYC).", "HSE06 single point, in the DFT code, 2 runs (65 atoms): 210 to 212 s each on 16 vCPUs (AMD EPYC).", "RPA+ single point on r²SCAN's orbitals, in the DFT code, 2 runs (65 atoms): 2,226 to 2,423 s each on 32 vCPUs (AMD EPYC).", "RPA+ single point on HSE06's orbitals, in the DFT code, with no result, 2 runs (65 atoms): 1,021 to 1,151 s each on 32 vCPUs (AMD EPYC).", "RPA+ single point on HSE06's orbitals, in the DFT code, 2 runs (65 atoms): 3,257 to 4,252 s each on 60 vCPUs (Intel Xeon)."]}